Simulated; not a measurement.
{"formula": "K3Cm(PO4)2", "space_group": "P2_1/m", "property": "orbital make-up of the electronic states", "method": {"name": "r²SCAN, with Löwdin's projections of the states", "program": "our DFT code", "known_error": "In our tests on 61 crystals, our DFT code and VASP agreed within 0.05 eV on a centre and 1 point on a share nine times in ten, but another choice of orbitals often changes a share by 10 to 60% of itself, and typically moves a centre by 0.1 eV, or by 0.3 for an early metal's d and 0.7 for a metal's p."}, "notes": ["Our DFT code projects the states on free atoms' orbitals, made orthogonal by Löwdin's method, and our own script averages over energy, so counts and shares are approximate.", "A shell's centre is the mean energy of the middle 80% of its filled states, over all its element's atoms, and its marks are the means around their 10% and 90% points. Its count includes its share of the bonds, so a formally empty shell has one too.", "What a shell has below the lowest energy that is counted, as in the 2s bands of N, O and F, is left out, so its count can be short.", "Energies are from the valence-band top, and states are counted down to −12 eV, or −17 for K 3p. A shell may have gaps between its marks, so its centre is a mean and needn't be a level. Weight in a distant band can pull a mark far out, and the centre too.", "In reality the 5f states of Cm are much changed by spin–orbit coupling and by correlation, which are left out, so their figures are only a rough guide.", "The shares of the highest filled and the lowest empty state are means over any states that are degenerate with them. Those within 0.3 eV can differ, since a flatter band nearby can outweigh that state.", "The rest of the states lies in shells that aren't named, such as most elements' outer s, or in no orbital, as between the atoms. Most metals' empty p shells aren't projected on, so their neighbours' counts and shares take in part of that weight.", "The d shell of Cm is wide enough to take in part of the neighbours' states, so its weight in the filled states can be too high.", "The remaining notes are on the crystal's structure and ground state.", "Nearly all the compounds of Cm from which the hull is built are copies of like elements' compounds, so a missing competing phase is likelier than usual.", "The gap in r²SCAN is typically 20 to 30% too narrow, by our tests.", "With spin–orbit coupling a gap in r²SCAN is usually too narrow, so it needn't be nearer the real one than the gap without.", "r²SCAN can choose the wrong magnetic order, or give one to a crystal that really has none."], "caution": "The crystal's structure or ground state is in some doubt; see the notes after the results.", "values": {"filled_shells": {"K 3p": {"electrons_per_atom": 6.0, "centre_eV": -11.72, "lower_mark_eV": -12.0, "upper_mark_eV": -11.5}, "Cm 6d": {"electrons_per_atom": 1.2, "centre_eV": -3.65, "lower_mark_eV": -6.6, "upper_mark_eV": -1.1}, "Cm 5f": {"electrons_per_atom": 7.1, "centre_eV": -0.63, "lower_mark_eV": -1.8, "upper_mark_eV": -0.1}, "P 3p": {"electrons_per_atom": 1.1, "centre_eV": -5.03, "lower_mark_eV": -5.5, "upper_mark_eV": -3.3}, "O 2p": {"electrons_per_atom": 5.0, "centre_eV": -2.69, "lower_mark_eV": -5.8, "upper_mark_eV": -0.6}}, "shares_within_0.3_eV_of_the_valence_band_top_percent": {"O 2p": 51, "Cm 5f": 47, "the rest": 1}, "shares_within_0.3_eV_of_the_conduction_band_bottom_percent": {"Cm 5f": 97, "O 2p": 1, "the rest": 1}, "shares_of_the_highest_filled_state_percent": {"Cm 5f": 56, "O 2p": 42, "the rest": 2}, "shares_of_the_lowest_empty_state_percent": {"Cm 5f": 98, "the rest": 1}}, "structure": {"cell": {"a": 7.424, "b": 5.649, "c": 9.527, "beta": 90.83}, "sites": [["K", "2e", 0.0073, 0.25, 0.1903], ["K", "2e", 0.2999, 0.25, 0.9172], ["K", "2e", 0.8629, 0.25, 0.593], ["Cm", "2e", 0.5066, 0.25, 0.292], ["P", "2e", 0.3051, 0.25, 0.5742], ["P", "2e", 0.7348, 0.25, 0.9134], ["O", "2e", 0.216, 0.25, 0.4262], ["O", "2e", 0.5105, 0.25, 0.5525], ["O", "2e", 0.678, 0.25, 0.069], ["O", "2e", 0.9391, 0.25, 0.8996], ["O", "4f", 0.2484, 0.0268, 0.6562], ["O", "4f", 0.3447, 0.5272, 0.1598]], "relaxed_in": "r²SCAN", "starting_structure": "a guess, made by putting other elements into another crystal's structure, with its cell estimated from like compounds, by learned potentials and a fit to DFT's volumes"}, "ground_state": {"method": "r²SCAN", "program": "our DFT code", "energy_above_hull_meV_per_atom": 0, "magnetic_order": "antiferromagnetic", "kind_of_order_is_decided_in_this_method": false}, "notes_on_the_results": {"notes": ["The highest energy at which K 3p holds most of the states is −11.42 eV, and the next band begins 3.55 eV above that.", "The remaining notes are on the crystal's structure and ground state.", "The magnetic order is undecided, since the lowest states are too close to rank with confidence.", "The gap depends on the order: in r²SCAN and on the same k-points, another state, with a net moment of 7.0 μB per formula unit, has a gap that is 0.08 eV narrower."]}, "run_times": {"this_property": ["Our DFT code, r²SCAN single point with density of states (28 atoms, 60 k-points, 480-point k-mesh for the density of states, spin-polarised): 2.5 min on 16 vCPUs (AMD EPYC)."]}}